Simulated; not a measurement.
{"material": "Pnma SrNbO₃(010) on P6₃/mmc MoSe₂(0001)", "family": "metals on semiconductors and insulators", "design": {"substrate": "MoSe2", "film": "SrNbO3", "fit": 1}, "method": "One abrupt interface between two stoichiometric slabs in vacuum, at 0 K, with the film strained to the substrate. Indices are on the axes of each space group's standard setting. Each crystal was relaxed beforehand in r²SCAN+rVV10 in VASP. The learned potential PET-MAD ranked its faces and endings, and with D3 chose the arrangement, and but for magnetic metals and some other magnets set the film's thinning and inner displacements and each slab's far face, which DFT holds as they are. r²SCAN+rVV10 in our DFT code (PAW, 480 eV, dipole correction) relaxed up to 6 Å on each side of the interface, and the same atoms of each slab alone, for up to three pairs of endings. The values are those of the pair with the highest work of separation less the cost of its two cuts, which is the potential's less what the bare slabs gain in DFT. Band edges are those of the unstrained bulk crystals in HSE06, plus any spin–orbit shift from r²SCAN in VASP, lined up by the atoms' potentials in each slab's middle, and followed to the interface along any field there.", "check_against_measurements": {"summary": "The barriers were compared with published measurements on 249 pairs, whatever face was measured and with a pair's two barriers related by its measured gap, and were 0.45 eV off for electrons and 0.53 for holes (root mean square), with the largest misses on wide gaps. Their differences between two substrates under one metal beat predicting none, though for electrons only narrowly without the gaps of over 5 eV, but those between two metals on one substrate didn't: they were 0.44 eV off against 0.38, though 70% of those measured at 0.2 eV or more had the right sign. The works were compared with those of 62 pairs, mostly from liquid drops on ceramics or glass and then raised by 28% (the median by which the solid metals' calculated surface energies exceed their liquids' measured surface tensions), and were 0.76 J/m² too high on average, most of all on nitrides, SiC and diamond, and their differences were worse than predicting none (1.04 against 0.54 J/m²). The dipole is unchecked. Where two metals' barriers were calculated to differ by 0.65 eV or more, the measured difference was typically a third of that, so a ranking of metals is the calculation's, and may not hold in real contacts. The 25 electron barriers that were calculated at 0.6 eV or less, with 1.5 eV or more for holes, were 0.5 eV too low on average. About a fifth of the library was added after this comparison: most of its magnets, ordered alloys and semimetals, every crystal of over 24 atoms, and those with Pr, Nd or a noble gas. Eleven electron barriers with those metals, seven of them Cr's, were then 0.77 eV off, or 0.43 without Cr on BN, which was 2.2 eV too low. Three more were stopped unfinished.", "properties": {"electron barrier": {"bar": "missed, with an error in a change of substrate of 0.63 eV, against a bar of 0.40 and 1.31 for predicting no change", "least_change_taken_as_resolved": "0.65 eV"}, "hole barrier": {"bar": "missed, with an error in a change of substrate of 0.80 eV, against a bar of 0.40 and 1.71 for predicting no change", "least_change_taken_as_resolved": "0.8 eV"}}, "failed": {"a barrier's change between two metals on one substrate": "an error of 0.44 eV, against a bar of 0.40 and 0.38 for predicting no change", "work of separation": "an error in a change of 1.04 J/m², against a bar of 0.45 and 0.54 for predicting no change"}}, "known_limit": "Against measurements of liquid metals on crystals with a gap, this method's works of separation did worse than predicting no change. They are those of ideal, clean faces, and can be many times the measured ones, above all on diamond, SiC and nitrides.", "warnings": ["SrNbO₃ is taken to have no magnetic order, and so has no spin here, whether or not r²SCAN would give it a moment.", "Nothing tests how far the two crystals would react in time, or whether this interface could be grown. Other faces, endings or oxygen contents can give very different values."], "substrate": {"formula": "MoSe2", "space_group": "P6_3/mmc", "lattice_lengths_A": [3.31, 3.31, 13.126], "face": "(0001)", "cells_in_the_ending": 1, "outer_planes_before_relaxing": "Se, Mo at 1.7 Å", "on_the_relaxed_bare_face": "each element's outermost atom lies at a depth of 0.0 Å for Se and 1.7 Å for Mo", "hse06_gap_eV": 1.4, "r2scan_rvv10_gap_without_spin_orbit_coupling_eV": 1.0, "spin_orbit_coupling_included": true, "bare_ionisation_energy_eV": 5.4, "bare_electron_affinity_eV": 4.0}, "film": {"formula": "SrNbO3", "space_group": "Pnma", "lattice_lengths_A": [5.676, 8.051, 5.684], "face": "(010)", "cells_in_the_ending": 1, "outer_planes_before_relaxing": "Sr₂O₂, Nb₂O₄ at 2.0 Å", "on_the_relaxed_bare_face": "each element's outermost atom lies at a depth of 0.0 Å for O, 0.1 Å for Sr and 2.0 Å for Nb", "note": "The lattice lengths are the unstrained crystal's, and the bare levels the strained film's.", "bare_work_function_eV": 2.37}, "fit": "3 cells of SrNbO₃(010) on 10 of MoSe₂(0001), with [001] along [1-100], in 94.9 Å² and 210 atoms; the film is strained by +0.9% and −2.8% in the plane and +0.6% along its normal", "values": {"electron_barrier_eV": 0.46, "hole_barrier_eV": 0.94, "work_of_separation_J_per_m2": 1.04, "shortest_distance_across_A": 3.16, "interface_dipole_eV": -2.08}, "standard_errors": {}, "definitions": {"electron_barrier_eV": "The substrate's conduction edge less the Fermi level.", "hole_barrier_eV": "The Fermi level less the substrate's valence edge.", "work_of_separation_J_per_m2": "The energy to part the interface into two relaxed slabs, with the film still strained.", "shortest_distance_across_A": "The shortest distance between an atom of the substrate and one of the film.", "interface_dipole_eV": "How far joining raises the film's levels against the substrate's, from where a common vacuum level puts them."}, "search": ["the learned potential PET-MAD, with D3's dispersion, relaxed 32 placings of 2 pairs of endings, and has a work of separation of 1.32 J/m² for this one", "MoSe₂ ends, before relaxing and in one cell of its face, in Se, Mo at 1.7 Å", "SrNbO₃ ends, before relaxing and in one cell of its face, in Sr₂O₂, Nb₂O₄ at 2.0 Å"], "other_endings": ["in the same DFT with SrNbO₃ ending in Nb₂O₄, Sr₂O₂ at 2.1 Å, which ranks 0.11 J/m² behind: electron barrier 0.33 eV, hole barrier 1.07 eV, dipole −2.39 eV and work of separation 0.95 J/m², with a bare work function of 1.94 eV for SrNbO₃ and Nb–Se nearest across (its joined cell's furthest atom, of O, moved 0.32 Å)"], "bonding": "shortest distance across 3.16 Å (Sr–Se, the film's atom first); contacts within 1.17 times their covalent radii and 0.7 Å of both atoms' shortest: Sr–Se 14.8 per nm² at 3.16–3.50 Å", "structure": {"cell_A": [[0.0, 5.733, 0.0], [-16.55, 0.0, 0.0], [0.0, 0.0, 50.4]], "symbols": "Se Mo Se Se Mo Se Se Mo Se Se Mo Se Se Mo Se Se Mo Se Se Mo Se Se Mo Se Se Mo Se Se Mo Se Se Mo Se Se Mo Se Se Mo Se Se Mo Se Se Mo Se Se Mo Se Se Mo Se Se Mo Se Se Mo Se Se Mo Se Se Mo Se Se Mo Se Se Mo Se Se Mo Se Se Mo Se Se Mo Se Se Mo Se Se Mo Se Se Mo Se Se Mo Se Se Mo Se Se Mo Se Se Mo Se Se Mo Se Se Mo Se Se Mo Se Se Mo Se Se Mo Se Se Mo Se Se Mo Se O O Nb Nb O O Sr Sr O O O O Nb Nb O O Sr Sr O O O O Nb Nb O O Sr Sr O O O O Nb Nb O O Sr Sr O O O O Nb Nb O O Sr Sr O O O O Nb Nb O O Sr Sr O O O O Nb Nb O O Sr Sr O O O O Nb Nb O O Sr Sr O O O O Nb Nb O O Sr Sr O O", "substrate_atoms": 120, "positions_from_the_learned_potential_A": [[-11.58, 0.96, 7.17], [-13.24, 1.91, 8.82], [-11.58, 0.95, 10.47], [-13.24, 1.91, 13.76], [-11.58, 0.96, 15.42], [-13.24, 1.91, 17.08], [-11.58, 0.96, 20.32], [-13.24, 1.91, 21.98], [-11.58, 0.96, 23.64], [-13.24, 1.93, 26.94], [-11.59, 0.96, 28.6], [-13.23, 1.93, 30.25], [-13.24, 3.82, 7.17], [-14.89, 4.78, 8.82], [-13.24, 3.82, 10.47], [-14.89, 4.78, 13.76], [-13.24, 3.82, 15.42], [-14.89, 4.78, 17.08], [-13.24, 3.82, 20.32], [-14.89, 4.78, 21.98], [-13.24, 3.82, 23.64], [-14.89, 4.79, 26.95], [-13.24, 3.84, 28.61], [-14.89, 4.79, 30.25], [-8.27, 0.96, 7.17], [-9.93, 1.91, 8.82], [-8.27, 0.95, 10.47], [-9.93, 1.91, 13.76], [-8.27, 0.96, 15.42], [-9.93, 1.91, 17.08], [-8.27, 0.96, 20.32], [-9.93, 1.91, 21.98], [-8.27, 0.96, 23.64], [-9.93, 1.92, 26.94], [-8.27, 0.95, 28.59], [-9.94, 1.91, 30.23], [-9.93, 3.82, 7.17], [-11.58, 4.78, 8.82], [-9.93, 3.82, 10.47], [-11.58, 4.78, 13.76], [-9.93, 3.82, 15.42], [-11.58, 4.78, 17.08], [-9.93, 3.82, 20.32], [-11.58, 4.78, 21.98], [-9.93, 3.82, 23.64], [-11.58, 4.78, 26.94], [-9.92, 3.84, 28.6], [-11.57, 4.79, 30.25], [-4.96, 0.96, 7.17], [-6.62, 1.91, 8.82], [-4.96, 0.95, 10.47], [-6.62, 1.91, 13.76], [-4.96, 0.96, 15.42], [-6.62, 1.91, 17.08], [-4.96, 0.96, 20.32], [-6.62, 1.91, 21.98], [-4.96, 0.96, 23.64], [-6.62, 1.93, 26.95], [-4.96, 0.96, 28.6], [-6.62, 1.93, 30.22], [-6.62, 3.82, 7.17], [-8.27, 4.78, 8.82], [-6.62, 3.82, 10.47], [-8.27, 4.78, 13.76], [-6.62, 3.82, 15.42], [-8.27, 4.78, 17.08], [-6.62, 3.82, 20.32], [-8.27, 4.78, 21.98], [-6.62, 3.82, 23.64], [-8.27, 4.79, 26.93], [-6.62, 3.85, 28.6], [-8.28, 4.79, 30.27], [-1.65, 0.96, 7.17], [-3.31, 1.91, 8.82], [-1.65, 0.95, 10.47], [-3.31, 1.91, 13.76], [-1.66, 0.96, 15.42], [-3.31, 1.91, 17.08], [-1.66, 0.96, 20.32], [-3.31, 1.91, 21.98], [-1.66, 0.96, 23.64], [-3.3, 1.92, 26.95], [-1.64, 0.96, 28.6], [-3.29, 1.92, 30.23], [-3.31, 3.82, 7.17], [-4.96, 4.78, 8.82], [-3.31, 3.82, 10.47], [-4.96, 4.78, 13.76], [-3.31, 3.82, 15.42], [-4.96, 4.78, 17.08], [-3.31, 3.82, 20.32], [-4.96, 4.78, 21.98], [-3.31, 3.82, 23.64], [-4.96, 4.79, 26.93], [-3.32, 3.84, 28.61], [-4.96, 4.79, 30.27], [-14.89, 0.96, 7.17], [-16.55, 1.91, 8.82], [-14.89, 0.95, 10.47], [0.0, 1.91, 13.76], [-14.89, 0.96, 15.42], [0.0, 1.91, 17.08], [-14.89, 0.96, 20.32], [0.0, 1.91, 21.98], [-14.89, 0.96, 23.64], [-16.54, 1.92, 26.94], [-14.89, 0.97, 28.61], [-0.0, 1.92, 30.25], [-16.55, 3.82, 7.17], [-1.65, 4.78, 8.82], [-16.55, 3.82, 10.47], [-1.66, 4.78, 13.76], [0.0, 3.82, 15.42], [-1.66, 4.78, 17.08], [0.0, 3.82, 20.32], [-1.66, 4.78, 21.98], [0.0, 3.82, 23.64], [-1.65, 4.78, 26.94], [-16.54, 3.83, 28.61], [-1.66, 4.79, 30.26], [-10.8, 1.97, 43.23], [-8.04, 1.98, 43.23], [-9.43, 3.4, 43.15], [-6.67, 0.56, 43.15], [-8.06, 4.85, 43.12], [-10.82, 4.84, 43.11], [-12.18, 3.41, 41.31], [-9.42, 0.54, 41.31], [-9.44, 3.28, 41.2], [-6.69, 0.65, 41.2], [-10.61, 5.04, 39.28], [-7.86, 4.63, 39.28], [-6.68, 0.53, 39.18], [-9.44, 3.41, 39.18], [-8.26, 1.78, 39.06], [-11.02, 2.16, 39.06], [-6.75, 3.41, 37.18], [-9.51, 0.53, 37.18], [-9.42, 3.6, 37.16], [-12.18, 0.33, 37.15], [-11.02, 2.17, 35.33], [-8.27, 1.76, 35.34], [-9.43, 3.4, 35.1], [-6.67, 0.54, 35.11], [-7.83, 4.62, 34.99], [-10.59, 5.05, 34.99], [-12.14, 3.31, 33.04], [-9.36, 0.6, 33.06], [-9.48, 3.13, 33.21], [-6.72, 0.82, 33.22], [-16.32, 1.97, 43.23], [-13.56, 1.98, 43.23], [-14.95, 3.4, 43.15], [-12.19, 0.56, 43.15], [-13.58, 4.85, 43.12], [-16.33, 4.84, 43.11], [-1.15, 3.41, 41.31], [-14.94, 0.54, 41.31], [-14.96, 3.28, 41.2], [-12.2, 0.65, 41.2], [-16.13, 5.04, 39.28], [-13.37, 4.63, 39.28], [-12.2, 0.53, 39.18], [-14.96, 3.41, 39.18], [-13.77, 1.78, 39.06], [-16.53, 2.16, 39.06], [-12.26, 3.41, 37.18], [-15.03, 0.53, 37.17], [-14.94, 3.6, 37.15], [-1.15, 0.32, 37.15], [-16.53, 2.17, 35.34], [-13.78, 1.76, 35.32], [-14.94, 3.4, 35.1], [-12.19, 0.53, 35.09], [-13.34, 4.61, 34.97], [-16.11, 5.05, 34.97], [-1.07, 3.31, 33.05], [-14.9, 0.65, 33.01], [-15.01, 3.11, 33.2], [-12.22, 0.81, 33.2], [-5.29, 1.97, 43.23], [-2.53, 1.98, 43.23], [-3.92, 3.4, 43.15], [-1.16, 0.56, 43.15], [-2.54, 4.85, 43.12], [-5.3, 4.84, 43.11], [-6.66, 3.41, 41.31], [-3.91, 0.54, 41.31], [-3.93, 3.28, 41.2], [-1.17, 0.65, 41.2], [-5.1, 5.04, 39.28], [-2.34, 4.63, 39.28], [-1.17, 0.53, 39.18], [-3.93, 3.41, 39.18], [-2.74, 1.78, 39.06], [-5.5, 2.16, 39.06], [-1.24, 3.41, 37.18], [-3.99, 0.53, 37.18], [-3.9, 3.61, 37.15], [-6.67, 0.32, 37.16], [-5.5, 2.16, 35.36], [-2.74, 1.77, 35.33], [-3.92, 3.4, 35.1], [-1.16, 0.54, 35.1], [-2.32, 4.62, 34.96], [-5.08, 5.05, 35.0], [-6.61, 3.37, 33.02], [-3.86, 0.6, 33.06], [-4.02, 3.12, 33.21], [-1.21, 0.83, 33.2]], "relaxed_positions_A": [[-11.58, 0.96, 7.17], [-13.24, 1.91, 8.82], [-11.58, 0.95, 10.47], [-13.24, 1.91, 13.76], [-11.58, 0.96, 15.42], [-13.24, 1.91, 17.08], [-11.58, 0.96, 20.32], [-13.24, 1.91, 21.98], [-11.58, 0.96, 23.64], [-13.24, 1.92, 26.87], [-11.59, 0.95, 28.52], [-13.24, 1.92, 30.17], [-13.24, 3.82, 7.17], [-14.89, 4.78, 8.82], [-13.24, 3.82, 10.47], [-14.89, 4.78, 13.76], [-13.24, 3.82, 15.42], [-14.89, 4.78, 17.08], [-13.24, 3.82, 20.32], [-14.89, 4.78, 21.98], [-13.24, 3.82, 23.64], [-14.9, 4.78, 26.85], [-13.24, 3.85, 28.52], [-14.89, 4.79, 30.19], [-8.27, 0.96, 7.17], [-9.93, 1.91, 8.82], [-8.27, 0.95, 10.47], [-9.93, 1.91, 13.76], [-8.27, 0.96, 15.42], [-9.93, 1.91, 17.08], [-8.27, 0.96, 20.32], [-9.93, 1.91, 21.98], [-8.27, 0.96, 23.64], [-9.91, 1.91, 26.87], [-8.29, 0.92, 28.53], [-9.94, 1.91, 30.16], [-9.93, 3.82, 7.17], [-11.58, 4.78, 8.82], [-9.93, 3.82, 10.47], [-11.58, 4.78, 13.76], [-9.93, 3.82, 15.42], [-11.58, 4.78, 17.08], [-9.93, 3.82, 20.32], [-11.58, 4.78, 21.98], [-9.93, 3.82, 23.64], [-11.58, 4.78, 26.86], [-9.94, 3.83, 28.53], [-11.57, 4.79, 30.19], [-4.96, 0.96, 7.17], [-6.62, 1.91, 8.82], [-4.96, 0.95, 10.47], [-6.62, 1.91, 13.76], [-4.96, 0.96, 15.42], [-6.62, 1.91, 17.08], [-4.96, 0.96, 20.32], [-6.62, 1.91, 21.98], [-4.96, 0.96, 23.64], [-6.59, 1.95, 26.94], [-4.96, 0.78, 28.54], [-6.59, 1.96, 30.11], [-6.62, 3.82, 7.17], [-8.27, 4.78, 8.82], [-6.62, 3.82, 10.47], [-8.27, 4.78, 13.76], [-6.62, 3.82, 15.42], [-8.27, 4.78, 17.08], [-6.62, 3.82, 20.32], [-8.27, 4.78, 21.98], [-6.62, 3.82, 23.64], [-8.25, 4.77, 26.87], [-6.5, 3.99, 28.54], [-8.28, 4.78, 30.23], [-1.65, 0.96, 7.17], [-3.31, 1.91, 8.82], [-1.65, 0.95, 10.47], [-3.31, 1.91, 13.76], [-1.66, 0.96, 15.42], [-3.31, 1.91, 17.08], [-1.66, 0.96, 20.32], [-3.31, 1.91, 21.98], [-1.66, 0.96, 23.64], [-3.34, 1.94, 26.94], [-1.63, 0.9, 28.53], [-3.31, 1.94, 30.13], [-3.31, 3.82, 7.17], [-4.96, 4.78, 8.82], [-3.31, 3.82, 10.47], [-4.96, 4.78, 13.76], [-3.31, 3.82, 15.42], [-4.96, 4.78, 17.08], [-3.31, 3.82, 20.32], [-4.96, 4.78, 21.98], [-3.31, 3.82, 23.64], [-4.97, 4.8, 26.71], [-3.46, 3.97, 28.54], [-4.97, 4.81, 30.4], [-14.89, 0.96, 7.17], [-16.55, 1.91, 8.82], [-14.89, 0.95, 10.47], [0.0, 1.91, 13.76], [-14.89, 0.96, 15.42], [0.0, 1.91, 17.08], [-14.89, 0.96, 20.32], [0.0, 1.91, 21.98], [-14.89, 0.96, 23.64], [-16.57, 1.9, 26.87], [-14.9, 0.95, 28.52], [-0.01, 1.9, 30.17], [-16.55, 3.82, 7.17], [-1.65, 4.78, 8.82], [-16.55, 3.82, 10.47], [-1.66, 4.78, 13.76], [0.0, 3.82, 15.42], [-1.66, 4.78, 17.08], [0.0, 3.82, 20.32], [-1.66, 4.78, 21.98], [0.0, 3.82, 23.64], [-1.68, 4.74, 26.88], [-16.52, 3.82, 28.53], [-1.67, 4.76, 30.2], [-10.81, 1.98, 43.19], [-8.05, 1.99, 43.19], [-9.43, 3.41, 43.11], [-6.68, 0.57, 43.11], [-8.06, 4.86, 43.08], [-10.82, 4.85, 43.08], [-12.18, 3.42, 41.27], [-9.43, 0.55, 41.27], [-9.45, 3.29, 41.16], [-6.69, 0.66, 41.16], [-10.62, 5.05, 39.25], [-7.86, 4.64, 39.25], [-6.69, 0.54, 39.14], [-9.45, 3.42, 39.14], [-8.26, 1.79, 39.03], [-11.02, 2.17, 39.03], [-6.75, 3.43, 37.14], [-9.5, 0.53, 37.14], [-9.42, 3.61, 37.1], [-12.19, 0.35, 37.1], [-11.02, 2.18, 35.29], [-8.27, 1.77, 35.3], [-9.43, 3.4, 35.05], [-6.67, 0.55, 35.05], [-7.84, 4.63, 34.94], [-10.59, 5.06, 34.96], [-12.14, 3.32, 33.0], [-9.37, 0.6, 33.0], [-9.48, 3.15, 33.17], [-6.73, 0.83, 33.18], [-16.32, 1.98, 43.19], [-13.56, 1.99, 43.19], [-14.95, 3.41, 43.11], [-12.19, 0.57, 43.11], [-13.58, 4.86, 43.08], [-16.34, 4.85, 43.08], [-1.15, 3.42, 41.27], [-14.94, 0.55, 41.27], [-14.96, 3.29, 41.16], [-12.21, 0.66, 41.16], [-16.13, 5.05, 39.25], [-13.38, 4.64, 39.25], [-12.2, 0.54, 39.14], [-14.96, 3.42, 39.14], [-13.78, 1.79, 39.03], [-16.53, 2.17, 39.03], [-12.26, 3.42, 37.14], [-15.02, 0.54, 37.13], [-14.94, 3.61, 37.09], [-1.14, 0.34, 37.1], [-16.54, 2.18, 35.28], [-13.78, 1.77, 35.26], [-14.95, 3.41, 35.05], [-12.19, 0.54, 35.05], [-13.35, 4.63, 34.93], [-16.11, 5.07, 34.92], [-1.12, 3.32, 32.99], [-14.9, 0.66, 32.97], [-14.99, 3.14, 33.15], [-12.19, 0.81, 33.16], [-5.29, 1.98, 43.19], [-2.53, 1.99, 43.19], [-3.92, 3.41, 43.11], [-1.16, 0.57, 43.11], [-2.55, 4.86, 43.08], [-5.3, 4.85, 43.08], [-6.67, 3.42, 41.27], [-3.91, 0.55, 41.27], [-3.93, 3.29, 41.16], [-1.17, 0.66, 41.16], [-5.1, 5.05, 39.25], [-2.34, 4.64, 39.25], [-1.17, 0.54, 39.14], [-3.93, 3.42, 39.14], [-2.74, 1.79, 39.03], [-5.5, 2.17, 39.03], [-1.23, 3.42, 37.14], [-3.99, 0.53, 37.14], [-3.91, 3.62, 37.11], [-6.67, 0.34, 37.11], [-5.5, 2.17, 35.31], [-2.74, 1.78, 35.3], [-3.92, 3.41, 35.06], [-1.16, 0.55, 35.05], [-2.32, 4.63, 34.94], [-5.08, 5.06, 34.95], [-6.61, 3.38, 32.94], [-3.86, 0.62, 32.99], [-3.96, 3.12, 33.18], [-1.22, 0.83, 33.17]], "largest_force_eV_per_A": 0.074}, "run_times": ["structure search with the learned potential PET-MAD and D3 (210 atoms): 565 s on 16 vCPUs (AMD EPYC).", "r²SCAN+rVV10 potentials and edges of a bulk crystal in our DFT code (6 atoms): 5 s on 16 vCPUs (AMD EPYC).", "HSE06 band edges of a bulk crystal in our DFT code (6 atoms): 9 s on 16 vCPUs (AMD EPYC).", "r²SCAN+rVV10 relaxation of a slab in our DFT code, 3 runs (120 to 210 atoms): 372 to 4,351 s each on 16 vCPUs (AMD EPYC).", "r²SCAN+rVV10 single point of a slab in our DFT code (210 atoms): 381 s on 60 vCPUs (Intel Xeon).", "r²SCAN+rVV10 single point of a slab in our DFT code (120 atoms): 248 s on 16 vCPUs (AMD EPYC).", "r²SCAN+rVV10 relaxation of a slab in our DFT code, 2 runs (90 atoms): 479 to 659 s each on 16 vCPUs (AMD EPYC).", "r²SCAN+rVV10 single point of a slab in our DFT code, 2 runs (90 atoms): 192 to 229 s each on 16 vCPUs (AMD EPYC).", "r²SCAN+rVV10 relaxation of a slab in our DFT code (210 atoms): 4,695 s on 60 vCPUs (AMD EPYC).", "r²SCAN+rVV10 single point of a slab in our DFT code (210 atoms): 1,486 s on 60 vCPUs (AMD EPYC)."]}